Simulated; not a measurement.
{"formula": "Ti3TaS8", "space_group": "R-3m", "property": "plasma frequency and Fermi velocity", "method": {"name": "r²SCAN+rVV10", "program": "The DFT code and BoltzTraP2 26.3.1", "known_error": "In our tests on 28 metals, its plasma frequencies missed the measured ones by 13% in the median and were mostly too high, most of all in the magnets Fe and FeSn, at 1.7 and 2.6 times the measured."}, "notes": ["BoltzTraP2 interpolated the bands from 1720 irreducible k-points. The sums over the Fermi surface are at 300 K, without spin–orbit coupling. The plasma frequency is Drude's, unscreened. All electrons are taken to have one mean free path λ, which isn't calculated. Correlations that make electrons heavier are left out."], "values": {"plasma_frequency_eV": 2.64, "rms_fermi_velocity_1e5_m_per_s": 3.7, "resistivity_times_mean_free_path_1e-16_ohm_m2": 27.8, "lowest_plasma_frequency_eV": 1.32, "highest_plasma_frequency_eV": 3.09, "resistivity_times_mean_free_path_along_best_axis_1e-16_ohm_m2": 20.7, "resistivity_times_mean_free_path_along_worst_axis_1e-16_ohm_m2": 88.0}, "structure": {"cell": {"a": 6.799, "c": 17.841}, "sites": [["Ti", "9d", 0.5, 0, 0.5], ["Ta", "3b", 0, 0, 0.5], ["S", "6c", 0, 0, 0.2459], ["S", "18h", 0.1659, 0.8341, 0.0857]], "relaxed_in": "r²SCAN+rVV10", "starting_structure": "a guess, made by putting other elements into a known structure and scaling its cell"}, "ground_state": {"method": "r²SCAN+rVV10", "program": "dft", "energy_above_hull_meV_per_atom": 7, "magnetic_order": "none"}, "notes_on_the_results": {"notes": ["The plasma frequency is 3.09 eV in the ab plane and 1.32 along c, with a root mean square of 2.64. On their own k-mesh, these sums have 0.39 states per eV and atom at the Fermi level.", "The resistivity times λ is 20.7 × 10⁻¹⁶ Ω m² in the ab plane and 88.0 along c, with a harmonic mean of 27.8.", "The remaining notes are on the crystal's structure and ground state.", "The crystal's relaxation began in space group C2/m with 12 atoms in the primitive cell, and ended within 0.03 Å of the higher symmetry of space group R-3m."]}, "run_times": {"this_property": ["r²SCAN+rVV10 single point with band energies, 8 runs (12 atoms, 200 k-points): from 11 s (bands at 95 k-points) to 28 s (bands at 320 k-points) on 16 vCPUs (AMD EPYC), summing to 2.8 min.", "BoltzTraP2, band interpolation and Boltzmann transport, 4 runs (12 atoms, 7 bands): from 2 s (95 irreducible k-points) to 13 s (1,720 irreducible k-points) on 4 vCPUs (AMD EPYC), summing to 21 s.", "Together these used 45 vCPU-minutes."]}}